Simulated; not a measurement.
{"subject": "Diffusion of N along the coincidence interface of Cu(111) with Ta-terminated WC-type TaN(0001)", "series": ["Solutes and the host's own atoms diffusing along the coincidence interface of Cu(111) with Ta-terminated WC-type TaN(0001), in which the moving element changes", "Diffusion of N along interfaces of Cu (fcc), in which the liner or cap changes"], "method": "Plane-wave PAW r²SCAN, at a cutoff of 510 eV, with no spin–orbit coupling, zero-point energy, tunnelling or entropy. The periodic cell has 147 sites and one defect, 8.8 Å from its images. Its size is fixed, as are the atoms at its second interface, 14.7 Å away through the Cu and 11.0 Å on the other side. The perfect crystal's cell has 108 sites, and meshes that are about as dense. A learned potential proposed the defect's forms and the hops between them, some of several atoms at once, from 4.5 Å into the Cu, where heights are negative, to 1.0 Å beyond the interface. The guest wasn't tried on the sites of the TaN or inside that, where it may lie lower. An optimiser of ours then relaxed on r²SCAN's forces the forms that might be lowest, and the forms and saddles of the lowest routes, aiming at 0.03 eV/Å, on 6 k-points and with a Gaussian smearing of 0.25 eV. Those runs had no spin. Hops in which atoms pass from site to site in a ring round the cell were left out. Each relaxed hop was traced from end to end, in steps that move no atom by more than about 1 Å, so a short one may have no points but its ends and its top. No frequencies were calculated. Each energy is a single point on 33 k-points, with a search for lower electronic states, extrapolated from a smearing of 0.15 eV. There the program solves a few k-points and interpolates to the rest, and the search's trials take a coarser mesh. The other methods are such single points on r²SCAN's deciding structures, on 33 k-points, scaled to their own volume of Cu: PBEsol (480 eV, lengths × 0.9964) and RPBE (480 eV, lengths × 1.0269). Lengths, charges and moments are r²SCAN's. A route is a chain of hops that carries N on without end, at least partly along the named direction, and its migration barrier is its highest point over that defect's lowest form. Each activation energy counts from the lowest state in its own cell, so where the interface binds the mover it can have a higher one than the crystal and still carry more. An activation energy adds the cost of forming that defect from the lowest state of N in the same cell, with the host's atoms taken from or given to the perfect crystal. N was made to travel only as an interstitial.", "known_errors": "In random cases without a gap, a second search, twice as hard and on another potential, changed the easiest direction's value by 0.03 eV on average (2% of the mean value), and by over 0.1 eV in 4 of 32, and the other direction's by 0.02 eV on average (1% of the mean value), and by over 0.1 eV in 3 of 32. In tests, mostly of metals' grain boundaries, a new search in a cell of about twice the area changed the easiest direction's value by 0.15 eV on average (8% of the mean value), and by over 0.1 eV in 7 of 12, and the other direction's by 0.13 eV on average (6% of the mean value), and by over 0.1 eV in 3 of 11. One ordered boundary or interface at 0 K isn't a real one, which is more disordered and has many routes.", "lab_check": "This sort missed its lab check, of activation energies along wires' interfaces. Differences between liners or caps were off by 0.39 eV, or 128% of their measured size. Real liners and caps are often amorphous, and ours are crystals.", "clean_interface": {"method": "r²SCAN", "surface_cells_of_wire_and_partner": [4, 3], "angle_between_their_shortest_lattice_vectors_deg": 30.0, "wire_strain_percent": 0, "partner_principal_strains_percent": [-0.6, -0.6], "wire_thickness_A": 14.7, "partner_thickness_A": 11.0, "wire_atoms_in_a_full_layer": 12, "wire_atoms_added_at_the_interface": 0, "wires_outer_layers": [{"atoms": 12, "spacing_from_the_partners_first_layer_A": 2.31}], "pairs_across_the_interface": {"Cu-N": {"shortest_A": 3.84}, "Cu-Ta": {"shortest_A": 2.54, "within_3.62_A": {"pairs_per_nm2": 54.2, "mean_A": 2.9}}}, "work_of_separation_J_m2": 3.86, "work_of_parting_one_layer_within_the_wire_J_m2": 3.1, "found_by": "learned potentials' searches over translations and the number of the wire's atoms, with the lowest forms relaxed in r²SCAN. The orientation and termination were chosen, and the interface was kept sharp."}, "in_the_perfect_crystal": [{"defect": "N on a site", "searched": {"PET-MAD": {"starts": 5, "forms": 1}, "r²SCAN": {"forms": 1}}, "forms": [{"form": "A", "N": {"neighbours_A": {"Cu": [1.88, 1.89, 1.89, 1.89, 1.98]}, "next_atom_beyond_those_A": 3.03, "Voronoi_volume_A3": 9.6, "from_the_nearest_Cu_site_A": 1.63, "Bader_charge_e": -1.16}, "over_the_lowest_form_eV": {"r²SCAN": 0.0}}], "lowest_form_over_the_lowest_state_of_N_here_eV": {"r²SCAN": 0.8, "PBEsol": 0.87, "RPBE": 0.69}}, {"defect": "N as an interstitial", "searched": {"PET-MAD": {"starts": 23, "forms": 2, "paths": 8}, "r²SCAN": {"forms": 2, "paths": 1, "further_tops_looked_at": 3}}, "forms": [{"form": "A", "N": {"neighbours_A": {"Cu": [1.91, 1.91, 1.91, 1.91, 1.91, 1.92]}, "next_atom_beyond_those_A": 3.14, "Voronoi_volume_A3": 7.0, "Bader_charge_e": -1.26}, "over_the_lowest_form_eV": {"r²SCAN": 0.0}}, {"form": "B", "N": {"neighbours_A": {"Cu": [1.81, 1.81, 1.81, 1.82]}, "next_atom_beyond_those_A": 2.98, "Voronoi_volume_A3": 8.7, "Bader_charge_e": -1.09}, "over_the_lowest_form_eV": {"r²SCAN": 1.08}}], "lowest_form_over_the_lowest_state_of_N_here_eV": {"r²SCAN": 0.0, "PBEsol": 0.0, "RPBE": 0.0}, "main_hops": [{"hop": 1, "between_forms": ["A", "B"], "atoms_that_move_A": [["N", 1.55]], "N_at_the_top": {"neighbours_A": {"Cu": [1.81, 1.81, 1.81, 1.82]}, "next_atom_beyond_those_A": 2.98, "Voronoi_volume_A3": 8.7, "Bader_charge_e": -1.09}, "top": "Its higher end, as no barrier was found between the two.", "top_over_its_two_ends_eV": {"r²SCAN": [1.08, 0.0]}, "top_over_the_lowest_form_eV": {"r²SCAN": 1.08}}], "lowest_route_in_any_direction": {"hops_in_a_repeat": 2, "repeat_A": 2.53, "highest_hop": 1, "migration_barrier_eV": {"r²SCAN": 1.08, "PBEsol": 1.08, "RPBE": 0.86}}}], "at_the_interface": [{"defect": "N on a site", "searched": {"PET-MAD": {"starts": 20, "forms": 4}, "r²SCAN": {"forms": 1}}, "forms": [{"form": "A", "N": {"height_A": -0.03, "neighbours_A": {"Cu": [1.89], "Ta": [2.0, 2.07, 2.08]}, "next_atom_beyond_those_A": 2.55, "Voronoi_volume_A3": 11.4, "from_the_nearest_Cu_site_A": 1.32, "Bader_charge_e": -1.48}, "over_the_lowest_form_eV": {"r²SCAN": 0.0}}], "lowest_form_over_the_lowest_state_of_N_here_eV": {"r²SCAN": 0.35, "PBEsol": 0.45, "RPBE": 0.37}}, {"defect": "N as an interstitial", "searched": {"PET-MAD": {"starts": 66, "forms": 9, "paths": 26}, "r²SCAN": {"forms": 3, "paths": 2, "further_tops_looked_at": 2}}, "forms": [{"form": "A", "N": {"height_A": 0.02, "neighbours_A": {"Cu": [1.9, 1.95], "Ta": [2.03, 2.05, 2.06]}, "next_atom_beyond_those_A": 2.51, "Voronoi_volume_A3": 9.0, "Bader_charge_e": -1.52}, "over_the_lowest_form_eV": {"r²SCAN": 0.0}}, {"form": "B", "N": {"height_A": 0.0, "neighbours_A": {"Cu": [2.01, 2.01, 2.02], "Ta": [2.09, 2.09, 2.09]}, "next_atom_beyond_those_A": 3.1, "Voronoi_volume_A3": 9.0, "Bader_charge_e": -1.62}, "over_the_lowest_form_eV": {"r²SCAN": 0.49}}, {"form": "C", "N": {"height_A": 0.03, "neighbours_A": {"Cu": [2.02, 2.02, 2.02], "Ta": [2.08, 2.08, 2.09]}, "next_atom_beyond_those_A": 3.08, "Voronoi_volume_A3": 9.0, "Bader_charge_e": -1.62}, "over_the_lowest_form_eV": {"r²SCAN": 0.53}}], "lowest_form_over_the_lowest_state_of_N_here_eV": {"r²SCAN": 0.0, "PBEsol": 0.0, "RPBE": 0.0}, "main_hops": [{"hop": 1, "between_forms": ["B", "A"], "atoms_that_move_A": [["N", 1.75]], "N_at_the_top": {"height_A": -0.07, "neighbours_A": {"Cu": [1.9, 1.95], "Ta": [1.98, 2.0]}, "next_atom_beyond_those_A": 2.5, "Voronoi_volume_A3": 9.2, "Bader_charge_e": -1.51}, "top_over_its_two_ends_eV": {"r²SCAN": [0.3, 0.79]}, "top_over_the_lowest_form_eV": {"r²SCAN": 0.79}}, {"hop": 2, "between_forms": ["C", "A"], "atoms_that_move_A": [["N", 1.68]], "N_at_the_top": {"height_A": -0.07, "neighbours_A": {"Cu": [1.92, 1.94], "Ta": [1.98, 2.0]}, "next_atom_beyond_those_A": 2.44, "Voronoi_volume_A3": 9.2, "Bader_charge_e": -1.51}, "top_over_its_two_ends_eV": {"r²SCAN": [0.27, 0.8]}, "top_over_the_lowest_form_eV": {"r²SCAN": 0.8}}], "lowest_route_along_[-101]": {"hops_in_a_repeat": 4, "repeat_A": {"[-101]": 2.53, "[1-21]": 4.38}, "highest_hop": 2, "migration_barrier_eV": {"r²SCAN": 0.8, "PBEsol": 0.78, "RPBE": 0.72}}, "lowest_route_along_[1-21]": {"hops_in_a_repeat": 4, "repeat_A": {"[-101]": 2.53, "[1-21]": 4.38}, "highest_hop": 2, "migration_barrier_eV": {"r²SCAN": 0.8, "PBEsol": 0.78, "RPBE": 0.72}}}], "result": {"in the perfect crystal": {"carried_in_r²SCAN_by": "N as an interstitial", "activation_energy_eV": {"r²SCAN": 1.08, "PBEsol": 1.08, "RPBE": 0.86}}, "along [-101]": {"carried_in_r²SCAN_by": "N as an interstitial", "activation_energy_eV": {"r²SCAN": 0.8, "PBEsol": 0.78, "RPBE": 0.72}}, "along [1-21]": {"carried_in_r²SCAN_by": "N as an interstitial", "activation_energy_eV": {"r²SCAN": 0.8, "PBEsol": 0.78, "RPBE": 0.72}}, "segregation_energy_eV_negative_if_bound": {"r²SCAN": -2.77, "PBEsol": -2.71, "RPBE": -2.75}, "easiest_top_over_the_lowest_state_in_the_perfect_crystal_eV": {"r²SCAN": -1.97, "PBEsol": -1.92, "RPBE": -2.04}, "easiest_direction_less_the_perfect_crystal_eV": {"r²SCAN": -0.28, "PBEsol": -0.3, "RPBE": -0.14}, "agreement": "The methods agree on the sign. In r²SCAN, PBEsol and RPBE the activation energy is lower along the interface. They span 0.16 eV, or 53% of the largest.", "with_the_segregation_energy_counted": {"about": "That difference plus the segregation energy is the change in the activation energy of the flux of N, while it's dilute and in equilibrium with the perfect crystal. A strongly bound one soon fills its sites, and then gains less.", "easiest_direction_less_the_perfect_crystal_eV": {"r²SCAN": -3.05, "PBEsol": -3.0, "RPBE": -2.9}, "agreement": "The methods agree on the sign. In r²SCAN, PBEsol and RPBE that flux has a lower activation energy along the interface. They span 0.15 eV, or 5% of the largest."}, "log10_rates": {"about": "The common logarithm of (kT/h) exp(−E/kT), per second, with that activation energy as E. The prefactor is assumed, and entropies and correlation are left out, so it may be off by a few powers of ten.", "at_100_C": {"easiest direction": {"r²SCAN": 2.1, "PBEsol": 2.4, "RPBE": 3.2, "spread": 1.1}, "perfect crystal": {"r²SCAN": -1.7, "PBEsol": -1.7, "RPBE": 1.3, "spread": 3.0}}, "at_400_C": {"easiest direction": {"r²SCAN": 7.2, "PBEsol": 7.3, "RPBE": 7.8, "spread": 0.6}, "perfect crystal": {"r²SCAN": 5.1, "PBEsol": 5.1, "RPBE": 6.7, "spread": 1.6}}}}, "structures": {"of": "N as an interstitial, at the interface, relaxed in r²SCAN", "cell_A": [[7.5849, 4.3791, 0.0], [-7.5849, 4.3791, 0.0], [0.0, 0.0, 25.7241]], "interface_at_z_A": 12.86, "symbols": "Cu Cu Cu Cu N N N Ta Ta Ta Cu Cu Cu Cu N N N Ta Ta Ta Cu Cu Cu Cu N N N Ta Ta Ta Cu Cu Cu Cu Cu Cu Cu Cu Cu Cu Cu Cu Cu Cu Cu Cu Cu Cu Cu Cu Cu Cu Cu Cu Ta Ta Ta N N N Ta Ta Ta N N N Ta Ta Ta Cu Cu Cu Cu Cu Cu Cu Cu Cu Cu Cu Cu Cu Cu Cu Cu Cu Cu Cu Cu Cu Cu Cu Cu Ta Ta Ta N N N Ta Ta Ta N N N Ta Ta Ta Cu Cu Cu Cu Cu Cu Cu Cu Cu Cu Cu Cu Cu Cu Cu Cu Cu Cu Cu Cu Cu Cu Cu Cu Ta Ta Ta N N N Ta Ta Ta N N N Ta Ta Ta N", "lowest_form_A": [[0.8, 1.46, 24.98], [-0.38, 3.5, 25.01], [2.15, 3.8, 25.01], [3.15, 1.46, 25.01], [2.48, 4.38, 21.23], [2.49, 1.46, 21.23], [-0.05, 2.93, 21.23], [1.62, 0.02, 22.7], [4.19, 1.46, 22.7], [1.63, 2.9, 22.7], [-1.73, 5.84, 24.98], [-2.91, 7.88, 25.01], [-0.38, 8.18, 25.01], [0.62, 5.84, 25.01], [-0.05, 8.76, 21.23], [-0.04, 5.84, 21.23], [-2.58, 7.31, 21.23], [-0.9, 4.4, 22.7], [1.66, 5.84, 22.7], [-0.9, 7.28, 22.7], [3.32, 5.84, 24.98], [2.14, 7.88, 25.01], [4.68, 8.18, 25.01], [5.68, 5.84, 25.01], [5.01, 8.76, 21.23], [5.01, 5.84, 21.23], [2.48, 7.31, 21.23], [4.15, 4.4, 22.7], [6.72, 5.84, 22.7], [4.15, 7.28, 22.7], [1.99, 0.72, 1.35], [0.8, 2.94, 1.36], [3.28, 2.94, 1.35], [4.53, 0.79, 1.35], [3.25, 0.04, 3.4], [1.99, 2.22, 3.42], [-0.54, 2.24, 3.41], [0.71, 0.04, 3.41], [0.69, 1.52, 5.46], [-0.57, 3.71, 5.48], [1.95, 3.7, 5.47], [3.22, 1.52, 5.47], [1.92, 0.82, 7.51], [0.65, 2.99, 7.54], [3.19, 2.99, 7.54], [4.46, 0.8, 7.52], [3.17, 0.11, 9.55], [1.88, 2.3, 9.61], [-0.66, 2.25, 9.58], [0.59, 0.13, 9.49], [1.89, 3.89, 11.68], [3.01, 1.6, 11.73], [0.62, 1.55, 11.72], [-0.6, 3.57, 11.63], [1.67, -0.01, 14.01], [4.21, 1.46, 14.04], [1.66, 2.88, 14.01], [2.5, 4.36, 15.5], [2.5, 1.45, 15.49], [-0.03, 2.91, 15.47], [1.65, -0.0, 16.92], [4.18, 1.45, 16.92], [1.65, 2.91, 16.91], [5.02, -0.0, 18.37], [2.49, 1.46, 18.36], [-0.04, 2.92, 18.36], [1.64, -0.0, 19.81], [4.17, 1.46, 19.81], [1.64, 2.92, 19.81], [-0.54, 5.1, 1.36], [-1.73, 7.32, 1.36], [0.76, 7.32, 1.35], [2.0, 5.17, 1.35], [0.72, 4.42, 3.41], [-0.54, 6.6, 3.41], [-3.07, 6.61, 3.41], [-1.82, 4.42, 3.42], [-1.83, 5.9, 5.47], [-3.1, 8.09, 5.47], [-0.58, 8.09, 5.46], [0.69, 5.9, 5.46], [-0.6, 5.2, 7.54], [-1.87, 7.38, 7.54], [0.65, 7.38, 7.5], [1.92, 5.17, 7.5], [0.62, 4.47, 9.6], [-0.64, 6.7, 9.62], [-3.17, 6.62, 9.59], [-1.86, 4.49, 9.6], [-0.7, 8.29, 11.68], [0.4, 5.89, 11.73], [-1.95, 6.0, 11.74], [-3.19, 8.04, 11.6], [-0.88, 4.41, 14.0], [1.67, 5.82, 14.05], [-0.88, 7.27, 14.03], [-0.02, 8.75, 15.49], [-0.02, 5.83, 15.5], [-2.56, 7.3, 15.5], [-0.87, 4.37, 16.91], [1.65, 5.83, 16.93], [-0.87, 7.29, 16.92], [2.49, 4.37, 18.36], [-0.04, 5.84, 18.36], [-2.56, 7.3, 18.36], [-0.88, 4.38, 19.81], [1.64, 5.84, 19.81], [-0.88, 7.3, 19.81], [4.52, 5.1, 1.35], [3.32, 7.32, 1.36], [5.81, 7.32, 1.35], [7.06, 5.17, 1.35], [5.77, 4.42, 3.41], [4.52, 6.6, 3.41], [1.99, 6.62, 3.4], [3.24, 4.42, 3.41], [3.22, 5.9, 5.46], [1.95, 8.09, 5.45], [4.48, 8.09, 5.46], [5.74, 5.91, 5.46], [4.44, 5.2, 7.51], [3.18, 7.38, 7.5], [5.71, 7.38, 7.53], [6.96, 5.19, 7.49], [5.65, 4.5, 9.58], [4.4, 6.7, 9.59], [1.87, 6.61, 9.51], [3.16, 4.47, 9.57], [4.49, 8.31, 11.67], [5.51, 5.96, 11.73], [3.13, 5.91, 11.62], [1.75, 8.11, 11.37], [4.19, 4.38, 14.02], [6.73, 5.82, 14.01], [4.2, 7.27, 14.06], [5.03, 8.75, 15.5], [5.04, 5.82, 15.5], [2.5, 7.29, 15.52], [4.18, 4.37, 16.92], [6.71, 5.83, 16.91], [4.19, 7.29, 16.93], [7.55, 4.38, 18.36], [5.02, 5.83, 18.37], [2.49, 7.3, 18.37], [4.17, 4.38, 19.81], [6.7, 5.84, 19.81], [4.17, 7.3, 19.81], [2.55, 7.28, 12.89]], "top_of_the_easiest_route_A": [[0.8, 1.46, 24.98], [-0.38, 3.5, 25.01], [2.15, 3.8, 25.01], [3.15, 1.46, 25.01], [2.48, 4.38, 21.23], [2.49, 1.46, 21.23], [-0.05, 2.93, 21.23], [1.62, 0.02, 22.7], [4.19, 1.46, 22.7], [1.63, 2.9, 22.7], [-1.73, 5.84, 24.98], [-2.91, 7.88, 25.01], [-0.38, 8.18, 25.01], [0.62, 5.84, 25.01], [-0.05, 8.76, 21.23], [-0.04, 5.84, 21.23], [-2.58, 7.31, 21.23], [-0.9, 4.4, 22.7], [1.66, 5.84, 22.7], [-0.9, 7.28, 22.7], [3.32, 5.84, 24.98], [2.14, 7.88, 25.01], [4.68, 8.18, 25.01], [5.68, 5.84, 25.01], [5.01, 8.76, 21.23], [5.01, 5.84, 21.23], [2.48, 7.31, 21.23], [4.15, 4.4, 22.7], [6.72, 5.84, 22.7], [4.15, 7.28, 22.7], [1.99, 0.7, 1.36], [0.8, 2.92, 1.36], [3.28, 2.93, 1.35], [4.53, 0.78, 1.36], [3.25, 0.01, 3.41], [1.99, 2.19, 3.41], [-0.54, 2.21, 3.41], [0.71, 0.01, 3.42], [0.69, 1.47, 5.46], [-0.58, 3.67, 5.46], [1.95, 3.66, 5.46], [3.21, 1.48, 5.46], [1.92, 0.76, 7.52], [0.65, 2.94, 7.51], [3.18, 2.95, 7.53], [4.43, 0.75, 7.51], [3.12, 0.04, 9.59], [1.87, 2.24, 9.59], [-0.65, 2.15, 9.54], [0.65, 0.02, 9.57], [2.0, 3.84, 11.57], [2.97, 1.5, 11.74], [0.59, 1.48, 11.67], [-0.85, 3.53, 11.46], [1.66, 0.03, 14.01], [4.21, 1.46, 14.03], [1.74, 2.89, 14.07], [2.51, 4.37, 15.5], [2.51, 1.44, 15.52], [-0.02, 2.92, 15.49], [1.65, -0.01, 16.91], [4.18, 1.46, 16.92], [1.66, 2.92, 16.93], [5.02, -0.0, 18.36], [2.49, 1.46, 18.36], [-0.04, 2.92, 18.36], [1.64, 0.0, 19.81], [4.17, 1.46, 19.81], [1.64, 2.92, 19.81], [-0.54, 5.08, 1.36], [-1.73, 7.3, 1.36], [0.76, 7.3, 1.35], [2.0, 5.15, 1.36], [0.72, 4.39, 3.41], [-0.54, 6.57, 3.42], [-3.07, 6.59, 3.42], [-1.82, 4.39, 3.41], [-1.84, 5.85, 5.47], [-3.1, 8.05, 5.48], [-0.58, 8.04, 5.47], [0.69, 5.85, 5.47], [-0.61, 5.14, 7.51], [-1.89, 7.32, 7.54], [0.66, 7.31, 7.54], [1.92, 5.12, 7.52], [0.6, 4.41, 9.57], [-0.67, 6.62, 9.6], [-3.2, 6.56, 9.6], [-1.92, 4.44, 9.52], [-0.62, 8.22, 11.67], [0.47, 5.94, 11.7], [-1.91, 5.89, 11.71], [-3.13, 7.91, 11.65], [-0.91, 4.44, 14.04], [1.68, 5.84, 14.01], [-0.88, 7.29, 14.02], [-0.03, 8.76, 15.49], [-0.03, 5.84, 15.49], [-2.56, 7.3, 15.49], [-0.88, 4.38, 16.92], [1.65, 5.84, 16.91], [-0.88, 7.3, 16.92], [2.49, 4.38, 18.36], [-0.04, 5.84, 18.36], [-2.56, 7.3, 18.36], [-0.88, 4.38, 19.81], [1.64, 5.84, 19.81], [-0.88, 7.3, 19.81], [4.52, 5.08, 1.36], [3.32, 7.3, 1.36], [5.81, 7.31, 1.35], [7.06, 5.15, 1.36], [5.78, 4.39, 3.41], [4.52, 6.57, 3.42], [1.99, 6.58, 3.42], [3.24, 4.39, 3.42], [3.22, 5.86, 5.47], [1.95, 8.04, 5.48], [4.47, 8.04, 5.47], [5.75, 5.85, 5.47], [4.46, 5.15, 7.54], [3.18, 7.32, 7.55], [5.71, 7.32, 7.51], [6.98, 5.11, 7.51], [5.67, 4.4, 9.6], [4.42, 6.64, 9.63], [1.88, 6.54, 9.6], [3.2, 4.43, 9.58], [4.36, 8.25, 11.66], [5.49, 5.83, 11.75], [3.14, 5.91, 11.73], [1.89, 7.94, 11.63], [4.2, 4.41, 14.02], [6.72, 5.82, 14.02], [4.18, 7.28, 14.01], [5.01, 8.75, 15.51], [5.04, 5.84, 15.49], [2.49, 7.29, 15.47], [4.18, 4.38, 16.92], [6.71, 5.84, 16.91], [4.18, 7.3, 16.91], [7.55, 4.38, 18.36], [5.02, 5.84, 18.36], [2.49, 7.3, 18.36], [4.17, 4.38, 19.81], [6.7, 5.84, 19.81], [4.17, 7.3, 19.81], [0.5, 3.76, 12.8]]}, "run_times": ["search for forms and paths on the learned potential PET-MAD, 12 runs (108 to 148 atoms): 2 to 440 s each on 8 vCPUs (AMD EPYC, Intel Xeon).", "search for forms and paths on the learned potential PET-MAD (148 atoms): 2,690 s on 16 vCPUs (AMD EPYC).", "force constants on the learned potential PET-MAD, from which DFT's optimiser starts, 4 runs (147 to 148 atoms): 41 to 94 s each on 8 vCPUs (AMD EPYC, Intel Xeon).", "r²SCAN relaxations of forms, paths and saddles in the DFT code, 5 runs (147 to 148 atoms): 15 to 83 s each on one H100.", "r²SCAN single point, with a search for lower electronic states, in the DFT code, 10 runs (108 to 148 atoms): 39 to 75 s each on one H100.", "PBEsol stresses of the perfect crystal, for its lattice, in the DFT code (1 atoms): 4 s on 16 vCPUs (AMD EPYC).", "PBEsol single point, with a search for lower electronic states, in the DFT code, 8 runs (108 to 148 atoms): 23 to 42 s each on one H100.", "RPBE stresses of the perfect crystal, for its lattice, in the DFT code (1 atoms): 5 s on 16 vCPUs (AMD EPYC).", "RPBE single point, with a search for lower electronic states, in the DFT code, 8 runs (108 to 148 atoms): 25 to 34 s each on one H100.", "r²SCAN single point, with a search for lower electronic states, in the DFT code (147 atoms): 59 s on one H200.", "PBEsol single point, with a search for lower electronic states, in the DFT code (147 atoms): 34 s on one H200.", "RPBE single point, with a search for lower electronic states, in the DFT code (147 atoms): 35 s on one H200.", "r²SCAN relaxations of forms, paths and saddles in the DFT code, 5 runs (108 to 109 atoms): 190 to 2,265 s each on 8 vCPUs (AMD EPYC 9755).", "r²SCAN single point, with a search for lower electronic states, in the DFT code (108 atoms): 481 s on 16 vCPUs (AMD EPYC)."]}